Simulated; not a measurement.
{"material": "Fd-3m C(100) on I4mm BaSrTi₂O₆(110) [perovskite (100)]", "family": "junctions of semiconductors and insulators", "design": {"substrate": "BaSrTi2O6", "film": "C", "fit": 1}, "method": "One abrupt interface between two stoichiometric slabs in vacuum, at 0 K, with the film strained to the substrate. Indices are on the axes of each space group's standard setting. Each crystal was relaxed beforehand in r²SCAN+rVV10 in VASP. The learned potential PET-MAD ranked its faces and endings, and with D3 chose the arrangement, and but for magnetic metals and some other magnets set the film's thinning and inner displacements and each slab's far face, which DFT holds as they are. r²SCAN+rVV10 in our DFT code (PAW, 480 eV, dipole correction) relaxed up to 6 Å on each side of the interface, and the same atoms of each slab alone, for up to three pairs of endings. The values are those of the pair with the highest work of separation less the cost of its two cuts, which is the potential's less what the bare slabs gain in DFT. A bare slab of diamond, Si, Ge or SiC is then run again, as a single point, from parallel and opposed spins on its atoms that lack a fourth neighbour. If that lowers it by over 0.02 J/m², the joined cell is run from the same start. The bare slab is also started with 2 µB on any atom that has only two neighbours, and relaxed from that. A cell that spin lowers by over 0.005 J/m², and leaves with a force of over 0.3 eV/Å, is relaxed again with it, and each cell's lowest state counts. That is done for the first pair of endings, and for any other that trails it by less than the first's bare slabs gain plus 0.15 J/m², and their ranking then counts each joined cell's gain too. Band edges are those of the unstrained bulk crystals in HSE06, plus any spin–orbit shift, lined up by the atoms' potentials in each slab's middle, and followed to the interface along any field there. The spin–orbit shifts of BaSrTi₂O₆ are from r²SCAN in VASP.", "check_against_measurements": {"summary": "The valence offsets were compared with published measurements on 103 pairs, whatever face was measured, and the conduction offsets on 40, many of them derived from measured gaps. They were 0.91 and 0.93 eV off (root mean square). Half of the valence offsets were within 0.38 eV, but 19 missed by over 1 eV, and the worst by 3.9 eV. Sorted afterwards, those with a face that is said to be made neutral by a partly filled plane, or with a warning of a field, did no better than predicting no change, and those with a gap of over 6 eV were about 1.2 eV off. The work and the dipole are unchecked. About a fifth of the library was added after this comparison: most of its magnets, ordered alloys and semimetals, every crystal of over 24 atoms, and those with Pr, Nd or a noble gas.", "properties": {"valence offset": {"bar": "missed, with a mean error in a change of 0.92 eV, against a bar of 0.35 and 1.76 for predicting no change", "least_change_taken_as_resolved": "0.95 eV"}, "conduction offset": {"bar": "missed, with a mean error in a change of 0.70 eV, against a bar of 0.35 and 1.42 for predicting no change", "least_change_taken_as_resolved": "0.95 eV"}}}, "known_limit": "Our DFT code often warns that a k-mesh, which is shifted off Γ, lacks the crystal's symmetry. For 107 bulk crystals with that warning, the HSE06 gaps were within 0.1 eV of VASP's. Its effect on the slabs is untested.", "warnings": ["BaSrTi₂O₆ is a small ordered cell, which stands for a crystal whose mixed atoms are usually disordered. Its gap and band edges may differ from a random one's by a few tenths of an eV.", "Nothing tests how far the two crystals would react in time, or whether this interface could be grown. Other faces, endings or oxygen contents can give very different values."], "caution": "Some of these results are doubtful; see the notes after them.", "substrate": {"formula": "BaSrTi2O6", "space_group": "I4mm", "lattice_lengths_A": [5.577, 5.577, 7.928], "face": "(110)", "cells_in_the_ending": 1, "outer_planes_before_relaxing": "Ti₂O₄, BaSrO₂ at 2.0 Å", "on_the_relaxed_bare_face": "each element's outermost atom lies at a depth of 0.0 Å for O, 0.1 Å for Ti, 1.8 Å for Sr and 1.9 Å for Ba", "hse06_gap_eV": 3.31, "r2scan_rvv10_gap_without_spin_orbit_coupling_eV": 2.23, "spin_orbit_coupling_included": true, "bare_ionisation_energy_eV": 7.32, "bare_electron_affinity_eV": 4.01}, "film": {"formula": "C", "space_group": "Fd-3m", "lattice_lengths_A": [3.559, 3.559, 3.559], "face": "(100)", "cells_in_the_ending": 1, "outer_planes_before_relaxing": "C, C at 0.9 Å, C at 1.8 Å, C at 2.7 Å", "note": "The lattice lengths are the unstrained crystal's, and the bare levels the strained film's.", "hse06_gap_eV": 5.3, "r2scan_rvv10_gap_without_spin_orbit_coupling_eV": 4.34, "spin_orbit_coupling_included": false, "bare_ionisation_energy_eV": 6.45, "bare_electron_affinity_eV": 1.14}, "fit": "5 cells of C(100) on 1 of BaSrTi₂O₆(110), with [031] along [1-11], in 31.3 Å² and 140 atoms; the film is strained by −0.4% and −0.9% in the plane and +0.2% along its normal", "values": {"valence_offset_eV": 1.78, "conduction_offset_eV": 3.78, "work_of_separation_J_per_m2": null, "shortest_distance_across_A": 1.41, "interface_dipole_eV": 0.91, "alignment": "staggered (type II), with the lower conduction edge in BaSrTi₂O₆ and the higher valence edge in C"}, "standard_errors": {}, "definitions": {"valence_offset_eV": "The film's valence edge less the substrate's.", "conduction_offset_eV": "The film's conduction edge less the substrate's.", "work_of_separation_J_per_m2": "The energy to part the interface into two relaxed slabs, with the film still strained.", "shortest_distance_across_A": "The shortest distance between an atom of the substrate and one of the film.", "interface_dipole_eV": "How far joining raises the film's levels against the substrate's, from where a common vacuum level puts them."}, "search": ["BaSrTi₂O₆ ends, before relaxing and in one cell of its face, in Ti₂O₄, BaSrO₂ at 2.0 Å", "C ends, before relaxing and in one cell of its face, in C, C at 0.9 Å, C at 1.8 Å, C at 2.7 Å", "BaSrTi₂O₆'s indices are on its ordered cell's axes, and its (110) is the (100) face of its parent perovskite", "the far face of C, away from the interface, is capped with hydrogen, which the count of atoms includes"], "other_endings": [], "bonding": "shortest distance across 1.41 Å (C–O, the film's atom first); contacts within 1.17 times their covalent radii and 0.7 Å of both atoms' shortest: C–O 6.4 per nm² at 1.41–1.42 Å, C–Ti 6.4 per nm² at 2.19–2.20 Å", "structure": {"cell_A": [[5.592, 0.0, 0.0], [-0.029, 5.591, 0.0], [0.0, 0.0, 48.0]], "symbols": "Ba Sr O O O Ti Ti O O O Ba Sr O O O Ti Ti O O O Ba Sr O O O Ti Ti O O O Ba Sr O O O Ti Ti O O O Ba Sr O O O Ti Ti O O O C C C C C C C C C C C C C C C C H H C C C C C C C C C C C C C C C C H H C C C C C C C C C C C C C C C C H H C C C C C C C C C C C C C C C C H H C C C C C C C C C C C C C C C C H H", "substrate_atoms": 50, "positions_from_the_learned_potential_A": [[2.77, 2.82, 7.03], [0.0, 0.01, 7.32], [2.72, 0.03, 7.04], [5.54, 2.87, 7.04], [1.34, 4.23, 8.99], [2.79, 0.01, 8.94], [-0.01, 2.8, 8.94], [4.12, 4.24, 8.97], [1.35, 1.45, 8.97], [4.15, 1.43, 8.95], [5.57, 0.02, 11.0], [2.78, 2.81, 10.99], [5.51, 2.84, 10.97], [2.75, 0.06, 10.97], [4.13, 1.45, 12.92], [-0.01, 2.79, 12.93], [2.77, 5.59, 12.93], [1.33, 1.46, 12.93], [4.11, 4.25, 12.93], [1.32, 4.25, 12.93], [2.76, 2.82, 14.9], [5.58, 0.01, 14.9], [2.74, 0.05, 14.9], [5.53, 2.85, 14.9], [1.32, 4.25, 16.87], [2.77, 5.59, 16.87], [-0.01, 2.79, 16.87], [4.11, 4.25, 16.87], [1.33, 1.46, 16.87], [4.13, 1.45, 16.88], [5.57, 0.02, 18.84], [2.77, 2.8, 18.84], [5.52, 2.84, 18.84], [2.75, 0.06, 18.84], [4.1, 1.44, 20.76], [5.54, 2.8, 20.88], [2.79, 0.01, 20.74], [1.33, 1.44, 20.89], [4.08, 4.26, 20.77], [1.33, 4.27, 20.9], [2.75, 2.82, 22.79], [5.51, 0.04, 22.64], [3.03, 0.05, 22.91], [5.35, 2.82, 22.73], [1.06, 4.35, 24.45], [2.43, 5.51, 24.68], [0.13, 2.67, 25.01], [3.58, 4.08, 25.43], [1.24, 1.4, 24.42], [4.11, 1.41, 25.3], [0.2, 2.29, 39.94], [5.1, 3.34, 39.11], [3.98, 2.78, 38.21], [4.55, 1.66, 37.32], [0.07, 2.22, 36.43], [5.1, 3.34, 35.55], [3.98, 2.78, 34.65], [4.55, 1.66, 33.76], [0.07, 2.22, 32.87], [5.1, 3.34, 31.98], [3.98, 2.78, 31.09], [4.55, 1.67, 30.19], [0.05, 2.26, 29.31], [5.09, 3.36, 28.35], [3.93, 2.74, 27.47], [4.64, 1.72, 26.55], [1.1, 2.74, 40.19], [5.46, 2.11, 40.97], [1.33, 0.05, 39.94], [0.63, 1.1, 39.11], [5.11, 0.54, 38.21], [0.06, 5.02, 37.32], [1.17, 5.58, 36.43], [0.64, 1.1, 35.55], [5.11, 0.55, 34.65], [0.06, 5.02, 33.76], [1.17, 5.58, 32.87], [0.64, 1.1, 31.98], [5.11, 0.55, 31.09], [0.05, 5.02, 30.19], [1.2, 0.0, 29.34], [0.62, 1.19, 28.45], [5.14, 0.59, 27.46], [0.57, 5.28, 26.89], [2.23, 0.51, 40.19], [0.97, 5.47, 40.97], [3.57, 1.17, 39.94], [2.86, 2.22, 39.11], [1.75, 1.66, 38.21], [2.32, 0.55, 37.32], [3.43, 1.1, 36.43], [2.87, 2.22, 35.55], [1.75, 1.66, 34.65], [2.32, 0.55, 33.76], [3.43, 1.1, 32.87], [2.87, 2.22, 31.98], [1.75, 1.66, 31.09], [2.32, 0.55, 30.2], [3.45, 1.08, 29.29], [2.89, 2.16, 28.43], [1.74, 1.68, 27.52], [1.9, 0.33, 26.79], [4.46, 1.63, 40.19], [3.23, 0.99, 40.97], [4.67, 4.53, 39.94], [3.97, 5.58, 39.11], [2.85, 5.02, 38.21], [3.42, 3.9, 37.32], [4.54, 4.46, 36.43], [3.97, 5.58, 35.55], [2.86, 5.02, 34.65], [3.42, 3.9, 33.76], [4.54, 4.46, 32.87], [3.97, 5.58, 31.98], [2.86, 5.02, 31.09], [3.43, 3.89, 30.2], [4.54, 4.46, 29.26], [3.97, 5.56, 28.34], [2.77, 4.95, 27.55], [3.02, 3.69, 26.67], [5.56, 4.98, 40.19], [4.33, 4.35, 40.97], [2.44, 3.41, 39.94], [1.73, 4.46, 39.11], [0.62, 3.9, 38.21], [1.19, 2.78, 37.32], [2.3, 3.34, 36.43], [1.74, 4.46, 35.55], [0.62, 3.9, 34.65], [1.19, 2.78, 33.76], [2.3, 3.34, 32.87], [1.74, 4.46, 31.98], [0.62, 3.9, 31.09], [1.19, 2.78, 30.21], [2.31, 3.31, 29.34], [1.76, 4.44, 28.53], [0.7, 3.93, 27.53], [1.52, 2.95, 26.68], [3.33, 3.86, 40.19], [2.1, 3.23, 40.97]], "relaxed_positions_A": [[2.77, 2.82, 7.03], [0.0, 0.01, 7.32], [2.72, 0.03, 7.04], [5.54, 2.87, 7.04], [1.34, 4.23, 8.99], [2.79, 0.01, 8.94], [-0.01, 2.8, 8.94], [4.12, 4.24, 8.97], [1.35, 1.45, 8.97], [4.15, 1.43, 8.95], [5.57, 0.02, 11.0], [2.78, 2.81, 10.99], [5.51, 2.84, 10.97], [2.75, 0.06, 10.97], [4.13, 1.45, 12.92], [-0.01, 2.79, 12.93], [2.77, 5.59, 12.93], [1.33, 1.46, 12.93], [4.11, 4.25, 12.93], [1.32, 4.25, 12.93], [2.76, 2.82, 14.9], [5.58, 0.01, 14.9], [2.74, 0.05, 14.9], [5.53, 2.85, 14.9], [1.32, 4.25, 16.87], [2.77, 5.59, 16.87], [-0.01, 2.79, 16.87], [4.11, 4.25, 16.87], [1.33, 1.46, 16.87], [4.13, 1.45, 16.88], [5.57, 0.02, 18.84], [2.77, 2.8, 18.84], [5.52, 2.84, 18.84], [2.75, 0.06, 18.84], [4.1, 1.45, 20.76], [5.55, 2.8, 20.89], [2.8, 0.0, 20.76], [1.32, 1.44, 20.9], [4.08, 4.25, 20.76], [1.32, 4.27, 20.89], [2.75, 2.82, 22.82], [5.51, 0.03, 22.66], [3.03, 0.03, 22.88], [5.35, 2.84, 22.74], [1.05, 4.35, 24.48], [2.44, 5.55, 24.68], [0.12, 2.69, 24.98], [3.62, 4.06, 25.39], [1.23, 1.38, 24.39], [4.07, 1.35, 25.27], [0.21, 2.26, 39.91], [5.1, 3.31, 39.08], [3.99, 2.75, 38.18], [4.55, 1.64, 37.29], [0.08, 2.19, 36.4], [5.11, 3.31, 35.52], [3.99, 2.75, 34.62], [4.55, 1.64, 33.73], [0.08, 2.19, 32.84], [5.11, 3.31, 31.95], [3.99, 2.75, 31.06], [4.55, 1.64, 30.16], [0.06, 2.22, 29.28], [5.1, 3.33, 28.31], [3.94, 2.71, 27.43], [4.64, 1.7, 26.51], [1.11, 2.72, 40.16], [5.46, 2.08, 40.94], [1.34, 0.02, 39.91], [0.64, 1.07, 39.08], [5.12, 0.52, 38.18], [0.06, 4.99, 37.29], [1.18, 5.55, 36.4], [0.64, 1.08, 35.52], [5.12, 0.52, 34.62], [0.06, 4.99, 33.73], [1.18, 5.55, 32.84], [0.64, 1.08, 31.95], [5.12, 0.52, 31.06], [0.06, 5.0, 30.16], [1.21, -0.02, 29.31], [0.63, 1.16, 28.42], [5.15, 0.57, 27.41], [0.59, 5.26, 26.89], [2.24, 0.48, 40.16], [0.97, 5.44, 40.94], [3.57, 1.14, 39.91], [2.87, 2.19, 39.08], [1.76, 1.63, 38.18], [2.32, 0.52, 37.29], [3.44, 1.08, 36.4], [2.87, 2.19, 35.52], [1.76, 1.64, 34.62], [2.32, 0.52, 33.73], [3.44, 1.08, 32.84], [2.87, 2.19, 31.95], [1.76, 1.64, 31.06], [2.33, 0.52, 30.17], [3.45, 1.05, 29.26], [2.89, 2.13, 28.39], [1.76, 1.66, 27.49], [1.9, 0.3, 26.78], [4.47, 1.6, 40.16], [3.23, 0.97, 40.94], [4.67, 4.5, 39.91], [3.97, 5.55, 39.08], [2.86, 4.99, 38.18], [3.42, 3.87, 37.29], [4.54, 4.43, 36.4], [3.98, 5.55, 35.52], [2.86, 4.99, 34.62], [3.42, 3.87, 33.73], [4.54, 4.43, 32.84], [3.98, 5.55, 31.95], [2.86, 4.99, 31.06], [3.44, 3.87, 30.16], [4.54, 4.43, 29.23], [3.98, 5.53, 28.3], [2.8, 4.92, 27.51], [3.05, 3.67, 26.63], [5.57, 4.95, 40.16], [4.33, 4.32, 40.94], [2.44, 3.38, 39.91], [1.74, 4.43, 39.08], [0.63, 3.87, 38.18], [1.19, 2.75, 37.29], [2.31, 3.31, 36.4], [1.74, 4.43, 35.52], [0.63, 3.87, 34.62], [1.19, 2.75, 33.73], [2.31, 3.31, 32.84], [1.74, 4.43, 31.95], [0.63, 3.87, 31.06], [1.19, 2.75, 30.18], [2.32, 3.28, 29.31], [1.77, 4.41, 28.5], [0.7, 3.9, 27.49], [1.53, 2.91, 26.64], [3.34, 3.83, 40.16], [2.1, 3.2, 40.94]], "largest_force_eV_per_A": 0.138}, "spins_of_the_dangling_bonds": ["from a start with 2 µB on any atom with only two neighbours, and in our DFT code's spheres, the 5 atoms with dangling bonds on C's joining face keep 0.17 to 0.64 µB, of both signs, when it's bare, and next to none in the joined cell, which started with parallel spins", "spin on the dangling bonds of its joining face lowers C's bare slab by 0.17 J/m², once it's relaxed again", "starting the dangling bonds with spin lowers the joined cell by next to nothing"], "notes_on_the_results": {"warnings": ["Alone, the slab of C has states deep in its gap, as a face that isn't fully reconstructed does. Its bare levels, the dipole and the work may therefore be far from a real surface's, and so may the line-up where the crystals hardly bond.", "The crystals have begun to react or mix, and the values include that. These atoms have lost at least half of their shortest bonds to their own crystal, and are bonded to the other: 1 O of BaSrTi₂O₆ (from Ti to C).", "The dangling bonds' spins were started only in the collinear ways that the method names, on structures that were found without them. r²SCAN often favours magnetism too much, and the real face may have none.", "The bare face of C has an atom with only two neighbours. Such an atom's two spins can lie parallel or paired at nearly the same energy, with quite different levels."], "why_null": "Values of work_of_separation_J_per_m2 that aren't known to be sound are left out."}, "run_times": ["structure search with the learned potential PET-MAD and D3 (140 atoms): 678 s on 16 vCPUs (AMD EPYC).", "r²SCAN+rVV10 potentials and edges of a bulk crystal in our DFT code, 2 runs (2 to 10 atoms): 7 to 10 s each on 16 vCPUs (AMD EPYC).", "HSE06 band edges of a bulk crystal in our DFT code, 2 runs (2 to 10 atoms): 4 to 11 s each on 16 vCPUs (AMD EPYC).", "r²SCAN+rVV10 relaxation of a slab in our DFT code, 4 runs (50 to 140 atoms): 41 to 1,180 s each on 16 vCPUs (AMD EPYC).", "r²SCAN+rVV10 single point of a slab in our DFT code, 3 runs (50 to 140 atoms): 18 to 113 s each on 16 vCPUs (AMD EPYC).", "r²SCAN+rVV10 single point of a slab, from further starts of its spins, in our DFT code, 6 runs (90 to 140 atoms): 72 to 215 s each on 16 vCPUs (AMD EPYC, Intel Xeon).", "r²SCAN+rVV10 relaxation of a slab, from further starts of its spins, in our DFT code, 4 runs (90 atoms): 402 to 2,228 s each on 16 vCPUs (Intel Xeon).", "HSE06 band edges of BaSrTi₂O₆, at listed points and over the zone, in our DFT code (10 atoms): 16 s on 16 vCPUs (AMD EPYC).", "HSE06 band edges of C, at listed points and over the zone, in our DFT code (2 atoms): 6 s on 16 vCPUs (AMD EPYC)."]}